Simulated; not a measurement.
{"formula": "K2Al2Si3S10", "space_group": "Fdd2", "property": "relaxed structure and formation energy", "method": {"name": "r²SCAN+rVV10", "program": "dft"}, "notes": ["A learned potential took the relaxation's first steps, and DFT finished it. No distortion of lower symmetry was looked for, except any that an order of spins or orbitals brings, so the crystal may be unstable against one.", "The hull is built from a list of measured and predicted phases of these elements, in the same method. Most of those were relaxed by a learned potential and then loosely by DFT, which in a few left the potential's cell as it was.", "A label such as Si1 counts that element's sites, in the structure's order.", "The formation energy is relative to bcc K, fcc Al, diamond Si and orthorhombic S₈.", "Our list of phases has no other structure of this formula, so none was compared.", "The gap in r²SCAN+rVV10 is typically 20 to 30% too narrow, by our tests."], "values": {"formation_energy_eV_per_atom": -1.121, "energy_above_hull_meV_per_atom": 37, "cohesive_energy_eV_per_atom": 4.33, "band_gap_eV": 3.65, "gap_is_direct": false, "least_direct_gap_eV": 3.72, "density_g_per_cm3": 2.11, "volume_Å3_per_atom": 24.85, "magnetic_order": "none", "dimensions_of_bonding": 3, "is_polar": true, "nearest_neighbours_Å": {"Si–S": 2.1, "Al–S": 2.24, "K–S": 3.26}, "neighbours": {"K": "8 S at 3.26 to 3.59 Å [2 more S at 4.00 to 4.08 Å]", "Al": "4 S (1 at 2.24, 2 at 2.25 and 1 at 2.29 Å) [AlS₄ tetrahedron, angles 97 to 122°]", "Si1 and Si2": "4 S at 2.10 to 2.16 Å [SiS₄ tetrahedron, angles 100 to 129°]", "S1 and S4": "1 Si at 2.12 to 2.13 Å, 1 Al at 2.25 to 2.29 Å (Si–S–Al 106 to 111°) and 2 K at 3.47 to 3.59 Å", "S2": "2 Si at 2.15 and 2.16 Å (113° apart) and 2 K at 3.37 and 3.48 Å", "S3 and S5": "1 Si at 2.10 to 2.11 Å, 1 Al at 2.24 to 2.25 Å (Si–S–Al 109 to 114°) and 1 K at 3.26 to 3.48 Å"}, "shortest_distances_of_other_pairs_Å": {"Al–Si": 3.54, "Si–Si": 3.59}, "lowest_mixture_of_other_formulas": [{"formula": "KAlSi2S6", "space_group": "P1", "share_of_atoms": 0.588, "formation_energy_eV_per_atom": -1.098, "structure_is_from": "our own calculations"}, {"formula": "KAlSiS4", "space_group": "P4/nbm", "share_of_atoms": 0.412, "formation_energy_eV_per_atom": -1.246, "structure_is_from": "our own calculations"}], "energy_above_that_mixture_meV_per_atom": 37}, "structure": {"cell": {"a": 20.228, "b": 22.39, "c": 7.462}, "sites": [["K", "16b", 0.0563, 0.1828, 0], ["Al", "16b", 0.0399, 0.0893, 0.4803], ["Si", "8a", 0, 0, 0.8674], ["Si", "16b", 0.105, 0.4658, 0.7421], ["S", "16b", 0.0435, 0.1914, 0.4654], ["S", "16b", 0.0518, 0.4318, 0.5126], ["S", "16b", 0.0704, 0.4208, 0.9705], ["S", "16b", 0.0751, 0.0522, 0.7445], ["S", "16b", 0.1049, 0.0599, 0.2524]], "relaxed_in": "r²SCAN+rVV10", "before_relaxation": {"source": "a guess, made by putting other elements into another crystal's structure, and relaxing or resizing it with learned potentials", "space_group": "Fdd2", "cell": {"a": 20.748, "b": 22.452, "c": 7.596}, "sites": [["K", "16b", 0.0645, 0.1787, 0], ["Al", "16b", 0.0409, 0.0885, 0.48], ["Si", "8a", 0, 0, 0.8681], ["Si", "16b", 0.1021, 0.4639, 0.741], ["S", "16b", 0.0489, 0.1899, 0.4649], ["S", "16b", 0.05, 0.4316, 0.512], ["S", "16b", 0.067, 0.4184, 0.9633], ["S", "16b", 0.0732, 0.0511, 0.7429], ["S", "16b", 0.1033, 0.0578, 0.2558]]}}, "notes_on_the_results": {"notes": ["Through its 4 S, Al shares corners with 4 Si. Through its 4 S, Si1 shares corners with 2 Al and 2 Si (Si–S–Si 113°). Through its 4 S, Si2 shares corners with 3 Al and 1 Si (Si–S–Si 113°). That count leaves out K.", "The relaxed crystal is itself among the listed phases, one built by analogy with a form of K₂Al₂Si₃O₁₀.", "No moments survive from a start with parallel spins.", "The band gap is indirect, from a point near k = (0, 0, 0.58) to Γ. The least direct gap lies at a point near k = (0, 0, 0.48). Here k is in the reciprocal axes of the conventional cell."], "on_the_method": {"known_error": "On compounds with a large volume per atom in our tests, it missed measured formation enthalpies by 0.06 eV per atom and volumes by 1.7% on average. Its competing phases and elements may have used any of our builds. Put on one zero, their energies agreed within 0.13 meV per atom in nine of ten, but about one magnetic run in fifty ended in another state."}}, "run_times": {"relaxation_and_ground_state": ["The learned potential PET-MAD, first guess at the structure, which DFT may not use (34 atoms): 20 s on 4 vCPUs (AMD EPYC).", "r²SCAN+rVV10 single point, 2 runs (34 atoms): 20 s (12 k-points, spin-polarised) and 23 s (48 k-points) on 16 vCPUs (Intel Xeon).", "r²SCAN+rVV10 relaxation (34 atoms, 12 k-points, 7 steps): 17 s on 16 vCPUs (Intel Xeon).", "r²SCAN+rVV10 single point with band energies, 3 runs (34 atoms, 12 k-points): from 29 s (bands at 44 k-points) to 35 s (bands at 18 k-points) on 16 vCPUs (Intel Xeon), summing to 97 s.", "Together these used 43 vCPU-minutes."]}}